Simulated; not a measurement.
{"formula": "MgPo", "space_group": "F-43m", "property": "band gap", "method": {"name": "HSE06, without phonons or spin–orbit coupling, but for the values that name the coupling", "program": "dft", "known_error": "We have no test against measurement on compounds of Po or At, and in our tests on 56 of Tl, Pb or Bi, HSE06 without spin–orbit coupling missed the measured gap by 0.5 eV on average, and was usually too wide."}, "notes": ["The change that spin–orbit coupling makes to the gap is from HSE06 made self-consistent with it.", "The gap with the coupling is the one to compare with measurement.", "In our tests on 16 gaps under 4 eV, HSE06 with the coupling was 0.2 eV narrower than measured on average, and it can be 1 eV narrower in an ionic crystal.", "The remaining notes are on the crystal's structure and ground state.", "Nearly all the compounds of Po from which the hull is built are copies of like elements' compounds, so a missing competing phase is likelier than usual."], "structure": {"cell": {"a": 6.626}, "sites": [["Mg", "4a", 0, 0, 0], ["Po", "4c", 0.25, 0.25, 0.25]], "relaxed_in": "r²SCAN+rVV10", "starting_structure": "a guess, made by putting other elements into another crystal's structure, with its cell estimated from like compounds, by learned potentials and a fit to DFT's volumes"}, "values": {"band_gap_eV": 1.88, "gap_type": "direct", "valence_top_at": "Γ", "conduction_bottom_at": "Γ", "least_direct_gap_eV": 1.88, "band_gap_with_spin_orbit_eV": 1.07, "least_direct_gap_with_spin_orbit_eV": 1.07}, "ground_state": {"method": "r²SCAN+rVV10", "program": "dft", "energy_above_hull_meV_per_atom": 0, "band_gap_eV": 1.74, "band_gap_with_spin_orbit_eV": 1.02, "magnetic_order": "none"}, "run_times": {"this_property": ["HSE06 single point with band energies (2 atoms, 5×5×5 k-mesh, bands at 1 k-point): 7 s on 16 vCPUs (AMD EPYC).", "HSE06 single point (2 atoms, 4×4×4 k-mesh): 7 s on 16 vCPUs (Intel Xeon 6975P-C).", "HSE06+SOC single point (2 atoms, 4×4×4 k-mesh): 13 s on 16 vCPUs (AMD EPYC).", "Together these used 7.2 vCPU-minutes."]}}